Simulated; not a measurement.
{"material": "Pnma NiSi(001) on Pn-3m Cu₂O(110)", "family": "metals on semiconductors and insulators", "design": {"substrate": "Cu2O", "film": "NiSi", "fit": 1}, "method": "One abrupt interface between two stoichiometric slabs in vacuum, at 0 K, with the film strained to the substrate. Indices are on the axes of each space group's standard setting. Each crystal was relaxed beforehand in r²SCAN+rVV10 in VASP. The learned potential PET-MAD ranked its faces and endings, and with D3 chose the arrangement, and but for magnetic metals and some other magnets set the film's thinning and inner displacements and each slab's far face, which DFT holds as they are. r²SCAN+rVV10 in our DFT code (PAW, 480 eV, dipole correction) relaxed up to 6 Å on each side of the interface, and the same atoms of each slab alone, for up to three pairs of endings. The values are those of the pair with the highest work of separation less the cost of its two cuts, which is the potential's less what the bare slabs gain in DFT. Band edges are those of the unstrained bulk crystals in HSE06, plus any spin–orbit shift from r²SCAN in VASP, lined up by the atoms' potentials in each slab's middle, and followed to the interface along any field there.", "check_against_measurements": {"summary": "The barriers were compared with published measurements on 249 pairs, whatever face was measured and with a pair's two barriers related by its measured gap, and were 0.45 eV off for electrons and 0.53 for holes (root mean square), with the largest misses on wide gaps. Their differences between two substrates under one metal beat predicting none, though for electrons only narrowly without the gaps of over 5 eV, but those between two metals on one substrate didn't: they were 0.44 eV off against 0.38, though 70% of those measured at 0.2 eV or more had the right sign. The works were compared with those of 62 pairs, mostly from liquid drops on ceramics or glass and then raised by 28% (the median by which the solid metals' calculated surface energies exceed their liquids' measured surface tensions), and were 0.76 J/m² too high on average, most of all on nitrides, SiC and diamond, and their differences were worse than predicting none (1.04 against 0.54 J/m²). The dipole is unchecked. Where two metals' barriers were calculated to differ by 0.65 eV or more, the measured difference was typically a third of that, so a ranking of metals is the calculation's, and may not hold in real contacts. The 25 electron barriers that were calculated at 0.6 eV or less, with 1.5 eV or more for holes, were 0.5 eV too low on average. About a fifth of the library was added after this comparison: most of its magnets, ordered alloys and semimetals, every crystal of over 24 atoms, and those with Pr, Nd or a noble gas. Eleven electron barriers with those metals, seven of them Cr's, were then 0.77 eV off, or 0.43 without Cr on BN, which was 2.2 eV too low. Three more were stopped unfinished.", "properties": {"electron barrier": {"bar": "missed, with an error in a change of substrate of 0.63 eV, against a bar of 0.40 and 1.31 for predicting no change", "least_change_taken_as_resolved": "0.65 eV"}, "hole barrier": {"bar": "missed, with an error in a change of substrate of 0.80 eV, against a bar of 0.40 and 1.71 for predicting no change", "least_change_taken_as_resolved": "0.8 eV"}}, "failed": {"a barrier's change between two metals on one substrate": "an error of 0.44 eV, against a bar of 0.40 and 0.38 for predicting no change", "work of separation": "an error in a change of 1.04 J/m², against a bar of 0.45 and 0.54 for predicting no change"}}, "known_limit": "An outer plane is only partly filled on Cu₂O(110) (which keeps Cu of a plane of Cu₂). Such a face's bare levels may be far from a real surface's, and so may the line-up where the crystals hardly bond. Against measurements of liquid metals on crystals with a gap, this method's works of separation did worse than predicting no change. They are those of ideal, clean faces, and can be many times the measured ones, above all on diamond, SiC and nitrides.", "warnings": ["Nothing tests whether the two crystals would react, or whether this interface could be grown. Other faces, endings or oxygen contents can give very different values."], "caution": "Some of these results are doubtful; see the notes after them.", "substrate": {"formula": "Cu2O", "space_group": "Pn-3m", "lattice_lengths_A": [4.24, 4.24, 4.24], "face": "(110)", "cells_in_the_ending": 1, "outer_planes_before_relaxing": "Cu, Cu₂O₂ at 1.5 Å, Cu₂ at 3.0 Å", "hse06_gap_eV": 1.95, "r2scan_rvv10_gap_without_spin_orbit_coupling_eV": 0.79, "spin_orbit_coupling_included": true, "bare_ionisation_energy_eV": 5.39, "bare_electron_affinity_eV": 3.44}, "film": {"formula": "NiSi", "space_group": "Pnma", "lattice_lengths_A": [5.109, 3.329, 5.567], "face": "(001)", "cells_in_the_ending": 1, "outer_planes_before_relaxing": "Si, Ni at 0.6 Å, Ni at 1.3 Å, Si at 1.9 Å", "note": "The lattice lengths are the unstrained crystal's, and the bare levels the strained film's.", "bare_work_function_eV": 4.6}, "fit": "3 cells of NiSi(001) on 2 of Cu₂O(110), with [1-10] along [1-10], in 50.8 Å² and 156 atoms; the film is strained by +4.0% and −4.2% in the plane and −0.5% along its normal", "values": {"electron_barrier_eV": 0.42, "hole_barrier_eV": 1.54, "work_of_separation_J_per_m2": 2.22, "shortest_distance_across_A": 1.72, "interface_dipole_eV": 0.74}, "standard_errors": {"electron_barrier_eV": 0.2, "hole_barrier_eV": 0.2, "interface_dipole_eV": 0.2}, "definitions": {"electron_barrier_eV": "The substrate's conduction edge less the Fermi level.", "hole_barrier_eV": "The Fermi level less the substrate's valence edge.", "work_of_separation_J_per_m2": "The energy to part the interface into two relaxed slabs, with the film still strained.", "shortest_distance_across_A": "The shortest distance between an atom of the substrate and one of the film.", "interface_dipole_eV": "How far joining raises the film's levels against the substrate's, from where a common vacuum level puts them.", "standard_errors": "Rough allowances for tied endings, a field in a slab, charge in r²SCAN's bands or a semimetal's gap on the k-mesh. They aren't statistical, and leave out the method's own error."}, "search": ["the learned potential PET-MAD, with D3's dispersion, relaxed 32 placings, and has a work of separation of 2.46 J/m² for this one", "Cu₂O ends, before relaxing and in one cell of its face, in Cu, Cu₂O₂ at 1.5 Å, Cu₂ at 3.0 Å", "NiSi ends, before relaxing and in one cell of its face, in Si, Ni at 0.6 Å, Ni at 1.3 Å, Si at 1.9 Å"], "other_endings": [], "bonding": "shortest distance across 1.72 Å (Si–O, the film's atom first); contacts within 1.17 times their covalent radii and 0.7 Å of both atoms' shortest: Si–O 3.9 per nm² at 1.72–1.77 Å, Si–Cu 7.9 per nm² at 2.33–2.45 Å, Ni–Cu 17.7 per nm² at 2.39–2.72 Å", "structure": {"cell_A": [[0.0, 5.996, 0.0], [-8.48, 0.0, 0.0], [0.0, 0.0, 50.4]], "symbols": "Cu Cu Cu O O Cu Cu Cu Cu O O Cu Cu Cu Cu O O Cu Cu Cu Cu O O Cu Cu Cu Cu O O Cu Cu Cu Cu O O Cu Cu Cu Cu O O Cu Cu Cu Cu O O Cu Cu Cu Cu O O Cu Cu Cu Cu O O Cu Cu Cu Cu O O Cu Cu Cu Cu O O Cu Cu Cu Cu O O Cu Cu Cu Cu O O Cu Cu Cu Cu O O Cu Cu Cu Cu O O Cu Si Ni Ni Si Si Ni Ni Si Si Ni Ni Si Si Ni Ni Si Si Ni Ni Si Si Ni Ni Si Si Ni Ni Si Si Ni Ni Si Si Ni Ni Si Si Ni Ni Si Si Ni Ni Si Si Ni Ni Si Si Ni Ni Si Si Ni Ni Si Si Ni Ni Si", "substrate_atoms": 96, "positions_from_the_learned_potential_A": [[-2.42, 3.0, 7.22], [-0.88, 4.6, 8.03], [-0.88, 1.41, 8.03], [-4.19, 3.0, 7.87], [-1.99, 0.0, 7.9], [-3.1, 0.0, 9.34], [-3.32, 3.0, 9.53], [-1.0, 1.52, 10.89], [-1.0, 4.49, 10.88], [-4.19, 0.01, 10.84], [-2.09, 3.0, 10.91], [-3.18, 3.0, 12.37], [-3.18, 0.0, 12.37], [-1.06, 4.5, 13.87], [-1.06, 1.5, 13.87], [-4.24, 3.0, 13.87], [-2.12, 0.0, 13.87], [-3.18, 0.0, 15.36], [-3.18, 3.0, 15.36], [-1.06, 1.5, 16.86], [-1.06, 4.5, 16.86], [-4.24, 0.0, 16.86], [-2.12, 3.0, 16.86], [-3.18, 3.0, 18.36], [-3.18, 0.0, 18.36], [-1.06, 4.5, 19.86], [-1.06, 1.5, 19.86], [-4.24, 3.0, 19.86], [-2.12, 0.0, 19.86], [-3.18, 0.0, 21.36], [-3.18, 3.0, 21.36], [-1.06, 1.5, 22.86], [-1.06, 4.5, 22.86], [-4.24, 0.0, 22.86], [-2.12, 3.0, 22.86], [-3.18, 3.0, 24.36], [-3.18, 0.0, 24.36], [-1.02, 4.49, 25.84], [-1.03, 1.49, 25.73], [-4.21, 3.02, 25.88], [-2.09, 5.98, 25.83], [-3.39, 5.93, 27.17], [-3.28, 2.91, 27.45], [-1.32, 1.41, 28.23], [-1.25, 4.46, 28.69], [-4.69, 5.84, 28.46], [-2.27, 2.93, 29.0], [-3.23, 0.23, 29.72], [-6.66, 3.0, 7.22], [-5.12, 4.6, 8.03], [-5.12, 1.41, 8.03], [-8.43, 3.0, 7.87], [-6.23, 0.0, 7.9], [-7.34, 0.0, 9.34], [-7.56, 3.0, 9.53], [-5.24, 1.52, 10.89], [-5.24, 4.49, 10.88], [-8.43, 0.01, 10.84], [-6.33, 3.0, 10.91], [-7.42, 3.0, 12.37], [-7.42, 0.0, 12.37], [-5.3, 4.5, 13.87], [-5.3, 1.5, 13.87], [0.0, 3.0, 13.87], [-6.36, 0.0, 13.87], [-7.42, 0.0, 15.36], [-7.42, 3.0, 15.36], [-5.3, 1.5, 16.86], [-5.3, 4.5, 16.86], [0.0, 0.0, 16.86], [-6.36, 3.0, 16.86], [-7.42, 3.0, 18.36], [-7.42, 0.0, 18.36], [-5.3, 4.5, 19.86], [-5.3, 1.5, 19.86], [0.0, 3.0, 19.86], [-6.36, 0.0, 19.86], [-7.42, 0.0, 21.36], [-7.42, 3.0, 21.36], [-5.3, 1.5, 22.86], [-5.3, 4.5, 22.86], [0.0, 0.0, 22.86], [-6.36, 3.0, 22.86], [-7.42, 3.0, 24.36], [-7.42, 0.0, 24.36], [-5.23, 4.53, 25.74], [-5.27, 1.53, 25.8], [-8.44, 3.0, 25.89], [-6.29, 0.02, 25.79], [-7.44, 0.05, 27.21], [-7.62, 2.91, 27.55], [-5.68, 1.39, 28.89], [-5.39, 4.54, 29.75], [-0.18, 5.95, 28.51], [-6.79, 2.92, 29.21], [-0.74, 0.33, 30.36], [-3.26, 3.78, 43.18], [-5.5, 3.93, 42.9], [-6.93, 5.96, 42.27], [-4.67, 5.77, 41.87], [-5.07, 3.33, 40.73], [-2.79, 3.11, 40.26], [-4.22, 5.12, 39.6], [-6.5, 5.36, 39.06], [-3.27, 3.78, 38.07], [-5.56, 4.02, 37.51], [-6.97, 0.03, 36.86], [-4.68, 5.78, 36.31], [-5.08, 3.35, 35.26], [-2.78, 3.17, 34.73], [-4.17, 5.13, 34.03], [-6.48, 5.27, 33.66], [-3.15, 3.86, 32.36], [-5.56, 3.86, 32.15], [-7.05, 5.72, 31.42], [-4.74, 5.83, 31.58], [-0.44, 5.77, 43.18], [-2.67, 5.93, 42.9], [-4.1, 1.96, 42.27], [-1.84, 1.77, 41.87], [-2.24, 5.33, 40.73], [-8.44, 5.11, 40.26], [-1.39, 1.13, 39.6], [-3.68, 1.36, 39.06], [-0.44, 5.78, 38.07], [-2.73, 0.03, 37.51], [-4.15, 2.03, 36.86], [-1.86, 1.79, 36.31], [-2.27, 5.38, 35.32], [-8.46, 5.11, 34.82], [-1.39, 1.16, 34.15], [-3.65, 1.4, 33.61], [-0.38, 5.81, 32.7], [-2.56, 0.16, 32.04], [-4.17, 2.0, 31.45], [-2.1, 2.25, 30.61], [-6.09, 1.78, 43.18], [-8.32, 1.94, 42.9], [-1.27, 3.96, 42.27], [-7.5, 3.77, 41.87], [-7.9, 1.33, 40.73], [-5.62, 1.11, 40.26], [-7.04, 3.12, 39.6], [-0.85, 3.36, 39.06], [-6.1, 1.79, 38.07], [-8.39, 2.03, 37.51], [-1.32, 4.02, 36.86], [-7.51, 3.79, 36.31], [-7.92, 1.36, 35.33], [-5.63, 1.1, 34.76], [-7.05, 3.06, 34.12], [-0.83, 3.36, 33.56], [-6.26, 1.67, 32.47], [-0.0, 1.97, 31.99], [-1.03, 4.12, 31.38], [-7.36, 3.46, 30.73]], "relaxed_positions_A": [[-2.42, 3.0, 7.22], [-0.88, 4.6, 8.03], [-0.88, 1.41, 8.03], [-4.19, 3.0, 7.87], [-1.99, 0.0, 7.9], [-3.1, 0.0, 9.34], [-3.32, 3.0, 9.53], [-1.0, 1.52, 10.89], [-1.0, 4.49, 10.88], [-4.19, 0.01, 10.84], [-2.09, 3.0, 10.91], [-3.18, 3.0, 12.37], [-3.18, 0.0, 12.37], [-1.06, 4.5, 13.87], [-1.06, 1.5, 13.87], [-4.24, 3.0, 13.87], [-2.12, 0.0, 13.87], [-3.18, 0.0, 15.36], [-3.18, 3.0, 15.36], [-1.06, 1.5, 16.86], [-1.06, 4.5, 16.86], [-4.24, 0.0, 16.86], [-2.12, 3.0, 16.86], [-3.18, 3.0, 18.36], [-3.18, 0.0, 18.36], [-1.06, 4.5, 19.86], [-1.06, 1.5, 19.86], [-4.24, 3.0, 19.86], [-2.12, 0.0, 19.86], [-3.18, 0.0, 21.36], [-3.18, 3.0, 21.36], [-1.06, 1.5, 22.86], [-1.06, 4.5, 22.86], [-4.24, 0.0, 22.86], [-2.12, 3.0, 22.86], [-3.18, 3.0, 24.36], [-3.18, 0.0, 24.36], [-1.04, 4.48, 25.82], [-1.04, 1.49, 25.75], [-4.19, 3.02, 25.9], [-2.11, 5.97, 25.84], [-3.38, 5.93, 27.2], [-3.28, 2.92, 27.49], [-1.33, 1.37, 28.25], [-1.28, 4.46, 28.72], [-4.7, 5.89, 28.48], [-2.26, 2.9, 29.03], [-3.21, 0.19, 29.76], [-6.66, 3.0, 7.22], [-5.12, 4.6, 8.03], [-5.12, 1.41, 8.03], [-8.43, 3.0, 7.87], [-6.23, 0.0, 7.9], [-7.34, 0.0, 9.34], [-7.56, 3.0, 9.53], [-5.24, 1.52, 10.89], [-5.24, 4.49, 10.88], [-8.43, 0.01, 10.84], [-6.33, 3.0, 10.91], [-7.42, 3.0, 12.37], [-7.42, 0.0, 12.37], [-5.3, 4.5, 13.87], [-5.3, 1.5, 13.87], [0.0, 3.0, 13.87], [-6.36, 0.0, 13.87], [-7.42, 0.0, 15.36], [-7.42, 3.0, 15.36], [-5.3, 1.5, 16.86], [-5.3, 4.5, 16.86], [0.0, 0.0, 16.86], [-6.36, 3.0, 16.86], [-7.42, 3.0, 18.36], [-7.42, 0.0, 18.36], [-5.3, 4.5, 19.86], [-5.3, 1.5, 19.86], [0.0, 3.0, 19.86], [-6.36, 0.0, 19.86], [-7.42, 0.0, 21.36], [-7.42, 3.0, 21.36], [-5.3, 1.5, 22.86], [-5.3, 4.5, 22.86], [0.0, 0.0, 22.86], [-6.36, 3.0, 22.86], [-7.42, 3.0, 24.36], [-7.42, 0.0, 24.36], [-5.23, 4.51, 25.78], [-5.25, 1.54, 25.82], [-8.44, 2.99, 25.88], [-6.27, 0.02, 25.76], [-7.43, 0.02, 27.16], [-7.62, 2.97, 27.55], [-5.69, 1.43, 28.89], [-5.36, 4.58, 29.79], [-0.16, 5.92, 28.47], [-6.76, 2.99, 29.2], [-0.69, 0.3, 30.36], [-3.25, 3.78, 43.23], [-5.48, 3.94, 42.95], [-6.91, 5.96, 42.31], [-4.66, 5.77, 41.92], [-5.05, 3.33, 40.77], [-2.78, 3.11, 40.31], [-4.2, 5.12, 39.65], [-6.49, 5.36, 39.11], [-3.25, 3.79, 38.11], [-5.54, 4.03, 37.56], [-6.96, 0.03, 36.9], [-4.67, 5.79, 36.35], [-5.07, 3.37, 35.32], [-2.77, 3.15, 34.78], [-4.16, 5.13, 34.05], [-6.48, 5.29, 33.67], [-3.14, 3.85, 32.41], [-5.57, 3.87, 32.13], [-7.04, 5.73, 31.45], [-4.72, 5.84, 31.65], [-0.42, 5.78, 43.23], [-2.65, 5.94, 42.95], [-4.09, 1.96, 42.31], [-1.83, 1.77, 41.92], [-2.23, 5.33, 40.77], [-8.43, 5.11, 40.31], [-1.38, 1.13, 39.65], [-3.66, 1.36, 39.11], [-0.43, 5.78, 38.11], [-2.72, 0.03, 37.56], [-4.13, 2.03, 36.9], [-1.84, 1.79, 36.35], [-2.26, 5.37, 35.36], [-8.44, 5.11, 34.87], [-1.37, 1.15, 34.17], [-3.63, 1.4, 33.64], [-0.37, 5.8, 32.73], [-2.53, 0.17, 32.05], [-4.16, 2.0, 31.48], [-2.07, 2.23, 30.66], [-6.08, 1.78, 43.23], [-8.31, 1.94, 42.95], [-1.26, 3.96, 42.31], [-7.48, 3.77, 41.92], [-7.88, 1.33, 40.77], [-5.6, 1.11, 40.31], [-7.03, 3.13, 39.65], [-0.84, 3.36, 39.11], [-6.08, 1.79, 38.11], [-8.37, 2.03, 37.56], [-1.3, 4.03, 36.9], [-7.49, 3.79, 36.35], [-7.9, 1.37, 35.37], [-5.6, 1.1, 34.79], [-7.02, 3.06, 34.15], [-0.82, 3.36, 33.59], [-6.25, 1.69, 32.49], [-0.02, 1.97, 32.0], [-1.02, 4.12, 31.4], [-7.35, 3.45, 30.75]], "largest_force_eV_per_A": 0.019}, "notes_on_the_results": {"warnings": ["The Fermi level has reached r²SCAN's own conduction band, whose carriers hold it back, so the barriers are less sure. The edges are read just behind the relaxed atoms.", "The joined cell has rearranged, moving an atom of Cu in Cu₂O by 1.8 Å, and another search could end elsewhere.", "Alone, the slab of Cu₂O has rearranged, moving an atom of Cu by 1.9 Å. Its bare levels are that slab's, and the work is measured against it."]}, "run_times": ["structure search with the learned potential PET-MAD and D3 (156 atoms): 450 s on 16 vCPUs (AMD EPYC).", "r²SCAN+rVV10 potentials and edges of a bulk crystal in our DFT code (6 atoms): 6 s on 16 vCPUs (AMD EPYC).", "HSE06 band edges of a bulk crystal in our DFT code (6 atoms): 9 s on 16 vCPUs (AMD EPYC).", "r²SCAN+rVV10 relaxation of a slab in our DFT code, 3 runs (60 to 156 atoms): 91 to 405 s each on 16 vCPUs (AMD EPYC, Intel Xeon).", "r²SCAN+rVV10 single point of a slab in our DFT code, 3 runs (60 to 156 atoms): 49 to 477 s each on 16 vCPUs (AMD EPYC, Intel Xeon)."]}